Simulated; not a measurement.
{"material": "Pm-3m LuPd(110) on C2/c VS₄(11-1)", "family": "metals on semiconductors and insulators", "design": {"substrate": "VS4", "film": "LuPd", "fit": 1}, "method": "One abrupt interface between two stoichiometric slabs in vacuum, at 0 K, with the film strained to the substrate. Indices are on the axes of each space group's standard setting. Each crystal was relaxed beforehand in r²SCAN+rVV10 in VASP. The learned potential PET-MAD ranked its faces and endings, and with D3 chose the arrangement, and but for magnetic metals and some other magnets set the film's thinning and inner displacements and each slab's far face, which DFT holds as they are. r²SCAN+rVV10 in our DFT code (PAW, 480 eV, dipole correction) relaxed up to 6 Å on each side of the interface, and the same atoms of each slab alone, for up to three pairs of endings. The values are those of the pair with the highest work of separation less the cost of its two cuts, which is the potential's less what the bare slabs gain in DFT. Band edges are those of the unstrained bulk crystals in HSE06, plus any spin–orbit shift from r²SCAN in VASP, lined up by the atoms' potentials in each slab's middle, and followed to the interface along any field there.", "check_against_measurements": {"summary": "The barriers were compared with published measurements on 249 pairs, whatever face was measured and with a pair's two barriers related by its measured gap, and were 0.45 eV off for electrons and 0.53 for holes (root mean square), with the largest misses on wide gaps. Their differences between two substrates under one metal beat predicting none, though for electrons only narrowly without the gaps of over 5 eV, but those between two metals on one substrate didn't: they were 0.44 eV off against 0.38, though 70% of those measured at 0.2 eV or more had the right sign. The works were compared with those of 62 pairs, mostly from liquid drops on ceramics or glass and then raised by 28% (the median by which the solid metals' calculated surface energies exceed their liquids' measured surface tensions), and were 0.76 J/m² too high on average, most of all on nitrides, SiC and diamond, and their differences were worse than predicting none (1.04 against 0.54 J/m²). The dipole is unchecked. Where two metals' barriers were calculated to differ by 0.65 eV or more, the measured difference was typically a third of that, so a ranking of metals is the calculation's, and may not hold in real contacts. The 25 electron barriers that were calculated at 0.6 eV or less, with 1.5 eV or more for holes, were 0.5 eV too low on average. About a fifth of the library was added after this comparison: most of its magnets, ordered alloys and semimetals, every crystal of over 24 atoms, and those with Pr, Nd or a noble gas. Eleven electron barriers with those metals, seven of them Cr's, were then 0.77 eV off, or 0.43 without Cr on BN, which was 2.2 eV too low. Three more were stopped unfinished.", "properties": {"electron barrier": {"bar": "missed, with an error in a change of substrate of 0.63 eV, against a bar of 0.40 and 1.31 for predicting no change", "least_change_taken_as_resolved": "0.65 eV"}, "hole barrier": {"bar": "missed, with an error in a change of substrate of 0.80 eV, against a bar of 0.40 and 1.71 for predicting no change", "least_change_taken_as_resolved": "0.8 eV"}}, "failed": {"a barrier's change between two metals on one substrate": "an error of 0.44 eV, against a bar of 0.40 and 0.38 for predicting no change", "work of separation": "an error in a change of 1.04 J/m², against a bar of 0.45 and 0.54 for predicting no change"}}, "known_limit": "Against measurements of liquid metals on crystals with a gap, this method's works of separation did worse than predicting no change. They are those of ideal, clean faces, and can be many times the measured ones, above all on diamond, SiC and nitrides. Where our DFT code holds a lanthanide's 4f shell in the core, it uses pslibrary's PAW files with an added f projector. That projector was set by agreement with VASP, so a repeat in VASP isn't wholly independent.", "warnings": ["The 4f electrons of Lu are held in the core, as for a trivalent atom, by pslibrary's PAW files with an added f projector that was set by agreement with VASP.", "Nothing tests how far the two crystals would react in time, or whether this interface could be grown. Other faces, endings or oxygen contents can give very different values."], "caution": "Some of these results are doubtful; see the notes after them.", "substrate": {"formula": "VS4", "space_group": "C2/c", "lattice_lengths_A": [12.632, 10.431, 6.786], "face": "(11-1)", "cells_in_the_ending": 1, "outer_planes_before_relaxing": "S₃, S₂ at 0.6 Å, S₃ at 1.1 Å, V₄ at 1.9 Å", "on_the_relaxed_bare_face": "each element's outermost atom lies at a depth of 0.0 Å for S and 1.9 Å for V", "hse06_gap_eV": 1.56, "r2scan_rvv10_gap_without_spin_orbit_coupling_eV": 1.04, "spin_orbit_coupling_included": false, "bare_ionisation_energy_eV": 5.35, "bare_electron_affinity_eV": 3.8}, "film": {"formula": "LuPd", "space_group": "Pm-3m", "lattice_lengths_A": [3.395, 3.395, 3.395], "face": "(110)", "cells_in_the_ending": 1, "outer_planes_before_relaxing": "LuPd, LuPd at 2.4 Å", "on_the_relaxed_bare_face": "each element's outermost atom lies at a depth of 0.0 Å for Lu and 0.2 Å for Pd", "note": "The lattice lengths are the unstrained crystal's, and the bare levels the strained film's.", "bare_work_function_eV": 3.57}, "fit": "9 cells of LuPd(110) on 2 of VS₄(11-1), with [1-1-2] along [1-10], in 147.7 Å² and 250 atoms; the film is strained by +3.2% and −2.5% in the plane and −0.1% along its normal", "values": {"electron_barrier_eV": 0.87, "hole_barrier_eV": 0.69, "work_of_separation_J_per_m2": 2.96, "shortest_distance_across_A": 2.36, "interface_dipole_eV": -1.09}, "standard_errors": {}, "definitions": {"electron_barrier_eV": "The substrate's conduction edge less the Fermi level.", "hole_barrier_eV": "The Fermi level less the substrate's valence edge.", "work_of_separation_J_per_m2": "The energy to part the interface into two relaxed slabs, with the film still strained.", "shortest_distance_across_A": "The shortest distance between an atom of the substrate and one of the film.", "interface_dipole_eV": "How far joining raises the film's levels against the substrate's, from where a common vacuum level puts them."}, "search": ["the learned potential PET-MAD, with D3's dispersion, relaxed 32 placings, and has a work of separation of 2.67 J/m² for this one", "VS₄ ends, before relaxing and in one cell of its face, in S₃, S₂ at 0.6 Å, S₃ at 1.1 Å, V₄ at 1.9 Å", "LuPd ends, before relaxing and in one cell of its face, in LuPd, LuPd at 2.4 Å"], "other_endings": [], "bonding": "shortest distance across 2.36 Å (Pd–S, the film's atom first); contacts within 1.17 times their covalent radii and 0.7 Å of both atoms' shortest: Pd–S 6.8 per nm² at 2.36–2.69 Å, Lu–S 26.4 per nm² at 2.52–3.12 Å, Lu–V 1.4 per nm² at 2.96–3.24 Å", "structure": {"cell_A": [[8.191, 0.0, 0.0], [0.771, 18.032, 0.0], [0.0, 0.0, 46.08]], "symbols": "S S S S S S S S V V V V S S S S S S S S S S S S S S S S V V V V S S S S S S S S S S S S S S S S V V V V S S S S S S S S S S S S S S S S V V V V S S S S S S S S S S S S S S S S V V V V S S S S S S S S S S S S S S S S V V V V S S S S S S S S S S S S S S S S V V V V S S S S S S S S S S S S S S S S V V V V S S S S S S S S Lu Pd Lu Pd Lu Pd Lu Pd Lu Pd Lu Pd Lu Pd Lu Pd Lu Pd Lu Pd Lu Pd Lu Pd Lu Pd Lu Pd Lu Pd Lu Pd Lu Pd Lu Pd Lu Pd Lu Pd Lu Pd Lu Pd Lu Pd Lu Pd Lu Pd Lu Pd Lu Pd Lu Pd Lu Pd Lu Pd Lu Pd Lu Pd Lu Pd Lu Pd Lu Pd Lu Pd Lu Pd Lu Pd Lu Pd Lu Pd Lu Pd Lu Pd Lu Pd Lu Pd Lu Pd", "substrate_atoms": 160, "positions_from_the_learned_potential_A": [[8.23, 4.47, 6.99], [1.7, 1.77, 6.98], [4.49, 8.75, 7.01], [3.17, 3.03, 7.57], [5.24, 5.63, 7.63], [7.13, 3.15, 8.05], [3.03, 7.84, 8.08], [7.68, 7.79, 8.09], [7.26, 5.57, 8.85], [1.18, 3.15, 8.85], [2.95, 1.05, 8.86], [5.44, 7.63, 8.88], [5.03, 5.41, 9.63], [1.48, 5.37, 9.63], [5.19, 1.03, 9.66], [7.47, 7.57, 10.1], [0.95, 1.18, 10.15], [8.23, 4.45, 10.71], [2.45, 2.43, 10.71], [4.46, 8.75, 10.73], [1.91, 7.7, 12.53], [3.53, 5.01, 12.54], [5.95, 3.01, 12.54], [5.02, 6.27, 13.08], [7.11, 8.91, 13.14], [0.79, 6.42, 13.61], [4.52, 2.08, 13.62], [0.98, 2.04, 13.66], [0.93, 8.84, 14.39], [3.04, 6.4, 14.39], [4.82, 4.32, 14.4], [6.93, 1.88, 14.4], [6.88, 8.68, 15.14], [3.34, 8.64, 15.17], [7.07, 4.29, 15.18], [0.75, 1.81, 15.65], [2.84, 4.45, 15.71], [1.91, 7.71, 16.25], [4.33, 5.71, 16.25], [5.95, 3.01, 16.26], [3.46, 1.95, 18.15], [5.47, 8.28, 18.16], [7.89, 6.27, 18.17], [6.57, 0.52, 18.7], [0.47, 3.16, 18.76], [2.34, 0.67, 19.23], [6.46, 5.34, 19.24], [2.92, 5.31, 19.28], [2.48, 3.09, 20.01], [4.59, 0.65, 20.01], [6.76, 7.58, 20.02], [0.67, 5.15, 20.03], [0.24, 2.93, 20.76], [4.89, 2.89, 20.79], [0.82, 7.56, 20.8], [2.68, 5.08, 21.28], [4.78, 7.71, 21.34], [3.46, 1.96, 21.87], [6.27, 8.97, 21.88], [7.89, 6.28, 21.89], [5.17, 5.16, 23.46], [6.81, 2.56, 23.58], [0.93, 0.59, 23.89], [8.32, 3.8, 24.14], [2.44, 6.99, 23.83], [4.08, 4.0, 24.74], [8.35, 8.99, 25.0], [4.56, 8.77, 25.34], [4.17, 6.39, 25.26], [6.35, 3.99, 25.36], [7.98, 1.89, 25.47], [2.31, 8.3, 25.82], [1.84, 6.05, 25.52], [6.51, 6.29, 25.76], [1.93, 2.09, 26.32], [4.31, 7.83, 27.15], [5.88, 1.91, 26.48], [3.73, 4.51, 28.29], [7.69, 4.15, 27.57], [0.17, 0.62, 29.16], [8.62, 13.49, 6.99], [2.08, 10.79, 6.98], [4.88, 17.77, 7.01], [3.56, 12.05, 7.57], [5.62, 14.65, 7.63], [7.51, 12.16, 8.05], [3.41, 16.86, 8.08], [8.06, 16.8, 8.09], [7.64, 14.58, 8.85], [1.56, 12.16, 8.85], [3.34, 10.07, 8.86], [5.82, 16.65, 8.88], [5.41, 14.42, 9.63], [1.87, 14.39, 9.63], [5.58, 10.05, 9.66], [7.86, 16.59, 10.1], [1.33, 10.19, 10.15], [8.62, 13.46, 10.71], [2.83, 11.45, 10.71], [4.84, 17.76, 10.73], [2.3, 16.72, 12.53], [3.92, 14.03, 12.54], [6.34, 12.02, 12.54], [5.41, 15.29, 13.08], [7.5, 17.92, 13.14], [1.18, 15.44, 13.61], [4.91, 11.09, 13.62], [1.37, 11.06, 13.66], [1.32, 17.85, 14.39], [3.43, 15.42, 14.39], [5.21, 13.33, 14.4], [7.32, 10.9, 14.4], [7.27, 17.69, 15.14], [3.73, 17.65, 15.17], [7.46, 13.31, 15.18], [1.13, 10.83, 15.65], [3.23, 13.46, 15.71], [2.3, 16.73, 16.25], [4.72, 14.72, 16.25], [6.34, 12.03, 16.26], [3.85, 10.97, 18.15], [5.85, 17.29, 18.16], [8.27, 15.29, 18.17], [6.96, 9.54, 18.7], [0.86, 12.17, 18.76], [2.73, 9.69, 19.23], [6.84, 14.36, 19.24], [3.3, 14.32, 19.28], [2.87, 12.1, 20.01], [4.98, 9.67, 20.01], [7.14, 16.6, 20.02], [1.06, 14.16, 20.03], [0.63, 11.94, 20.76], [5.27, 11.9, 20.79], [1.2, 16.58, 20.8], [3.07, 14.09, 21.28], [5.16, 16.73, 21.34], [3.85, 10.98, 21.87], [6.65, 17.99, 21.88], [8.27, 15.3, 21.89], [6.09, 14.8, 24.7], [7.28, 11.86, 24.08], [1.72, 10.06, 24.27], [8.71, 13.14, 24.78], [3.52, 16.33, 24.24], [4.55, 13.54, 25.0], [8.65, 17.62, 25.15], [4.79, 17.79, 24.84], [4.59, 15.86, 26.24], [6.76, 12.97, 26.09], [8.56, 11.18, 25.99], [2.71, 17.74, 25.9], [2.24, 15.51, 26.95], [6.88, 16.56, 27.27], [2.3, 10.47, 27.37], [4.14, 17.8, 27.84], [6.47, 10.64, 27.17], [5.23, 14.05, 27.8], [8.43, 12.9, 27.7], [0.84, 7.74, 27.89], [8.52, 16.39, 39.1], [7.88, 1.36, 38.89], [1.02, 0.37, 36.65], [7.21, 17.4, 36.77], [8.54, 16.41, 34.3], [7.9, 1.38, 34.3], [0.96, 0.41, 31.66], [7.17, 17.33, 31.77], [8.66, 16.0, 28.97], [8.0, 3.02, 29.76], [2.98, 14.39, 39.1], [3.1, 17.39, 38.89], [4.44, 16.4, 36.65], [1.66, 15.4, 36.77], [2.99, 14.4, 34.3], [3.12, 17.41, 34.3], [4.47, 16.37, 31.98], [1.74, 15.33, 31.67], [3.08, 14.16, 29.18], [3.17, 16.97, 29.79], [5.11, 0.37, 39.1], [5.23, 3.36, 38.89], [6.57, 2.37, 36.65], [3.79, 1.37, 36.77], [5.12, 0.38, 34.3], [5.25, 3.38, 34.3], [6.56, 2.35, 31.97], [3.86, 1.22, 31.58], [5.7, 0.58, 28.85], [5.18, 3.19, 29.7], [8.01, 4.37, 39.1], [8.14, 7.37, 38.89], [1.28, 6.38, 36.65], [6.69, 5.38, 36.77], [8.03, 4.39, 34.3], [8.15, 7.39, 34.3], [1.39, 6.48, 32.01], [6.66, 5.36, 31.83], [1.32, 5.33, 28.89], [7.9, 7.33, 30.0], [2.46, 2.37, 39.1], [2.59, 5.37, 38.89], [3.92, 4.38, 36.65], [1.15, 3.37, 36.77], [2.48, 2.38, 34.3], [2.61, 5.39, 34.3], [3.82, 4.11, 31.88], [1.16, 3.61, 32.0], [2.43, 2.02, 28.83], [3.87, 6.12, 30.12], [5.37, 6.38, 39.1], [5.49, 9.37, 38.89], [6.83, 8.38, 36.65], [4.05, 7.38, 36.77], [5.38, 6.39, 34.3], [5.51, 9.39, 34.3], [6.88, 8.52, 32.06], [4.21, 7.7, 32.11], [6.04, 6.05, 28.25], [5.67, 9.16, 29.73], [8.27, 10.38, 39.1], [8.39, 13.38, 38.89], [1.54, 12.39, 36.65], [6.95, 11.39, 36.77], [8.28, 10.4, 34.3], [8.41, 13.4, 34.3], [1.68, 12.34, 32.03], [7.08, 11.46, 31.86], [8.41, 10.25, 29.04], [8.56, 13.27, 29.97], [2.72, 8.38, 39.1], [2.85, 11.38, 38.89], [4.18, 10.39, 36.65], [1.41, 9.39, 36.77], [2.74, 8.39, 34.3], [2.86, 11.4, 34.3], [4.32, 10.48, 31.91], [1.46, 9.44, 31.74], [2.93, 8.56, 29.29], [2.98, 11.39, 29.74], [5.62, 12.39, 39.1], [5.75, 15.38, 38.89], [7.08, 14.39, 36.65], [4.31, 13.39, 36.77], [5.64, 12.4, 34.3], [5.77, 15.4, 34.3], [7.15, 14.42, 31.95], [4.43, 13.39, 31.74], [5.88, 12.17, 29.3], [5.89, 15.48, 29.74]], "relaxed_positions_A": [[8.23, 4.47, 6.99], [1.7, 1.77, 6.98], [4.49, 8.75, 7.01], [3.17, 3.03, 7.57], [5.24, 5.63, 7.63], [7.13, 3.15, 8.05], [3.03, 7.84, 8.08], [7.68, 7.79, 8.09], [7.26, 5.57, 8.85], [1.18, 3.15, 8.85], [2.95, 1.05, 8.86], [5.44, 7.63, 8.88], [5.03, 5.41, 9.63], [1.48, 5.37, 9.63], [5.19, 1.03, 9.66], [7.47, 7.57, 10.1], [0.95, 1.18, 10.15], [8.23, 4.45, 10.71], [2.45, 2.43, 10.71], [4.46, 8.75, 10.73], [1.91, 7.7, 12.53], [3.53, 5.01, 12.54], [5.95, 3.01, 12.54], [5.02, 6.27, 13.08], [7.11, 8.91, 13.14], [0.79, 6.42, 13.61], [4.52, 2.08, 13.62], [0.98, 2.04, 13.66], [0.93, 8.84, 14.39], [3.04, 6.4, 14.39], [4.82, 4.32, 14.4], [6.93, 1.88, 14.4], [6.88, 8.68, 15.14], [3.34, 8.64, 15.17], [7.07, 4.29, 15.18], [0.75, 1.81, 15.65], [2.84, 4.45, 15.71], [1.91, 7.71, 16.25], [4.33, 5.71, 16.25], [5.95, 3.01, 16.26], [3.46, 1.95, 18.15], [5.47, 8.28, 18.16], [7.89, 6.27, 18.17], [6.57, 0.52, 18.7], [0.47, 3.16, 18.76], [2.34, 0.67, 19.23], [6.46, 5.34, 19.24], [2.92, 5.31, 19.28], [2.48, 3.09, 20.01], [4.59, 0.65, 20.01], [6.76, 7.58, 20.02], [0.67, 5.15, 20.03], [0.24, 2.93, 20.76], [4.89, 2.89, 20.79], [0.82, 7.56, 20.8], [2.68, 5.08, 21.28], [4.78, 7.71, 21.34], [3.46, 1.96, 21.87], [6.27, 8.97, 21.88], [7.89, 6.28, 21.89], [5.43, 5.68, 23.9], [7.03, 2.88, 23.44], [0.92, 0.51, 23.73], [8.66, 3.88, 24.14], [2.51, 6.9, 24.39], [4.37, 4.62, 25.3], [8.47, 8.98, 25.02], [4.82, 9.18, 25.04], [4.55, 7.06, 25.71], [6.65, 4.06, 25.38], [8.02, 1.92, 25.32], [2.68, 8.92, 25.57], [2.37, 6.81, 26.43], [7.05, 6.2, 26.4], [2.01, 1.95, 26.15], [4.83, 7.39, 28.11], [5.68, 1.95, 25.87], [2.92, 4.15, 28.28], [7.7, 3.24, 27.59], [-0.44, 0.59, 29.79], [8.62, 13.49, 6.99], [2.08, 10.79, 6.98], [4.88, 17.77, 7.01], [3.56, 12.05, 7.57], [5.62, 14.65, 7.63], [7.51, 12.16, 8.05], [3.41, 16.86, 8.08], [8.06, 16.8, 8.09], [7.64, 14.58, 8.85], [1.56, 12.16, 8.85], [3.34, 10.07, 8.86], [5.82, 16.65, 8.88], [5.41, 14.42, 9.63], [1.87, 14.39, 9.63], [5.58, 10.05, 9.66], [7.86, 16.59, 10.1], [1.33, 10.19, 10.15], [8.62, 13.46, 10.71], [2.83, 11.45, 10.71], [4.84, 17.76, 10.73], [2.3, 16.72, 12.53], [3.92, 14.03, 12.54], [6.34, 12.02, 12.54], [5.41, 15.29, 13.08], [7.5, 17.92, 13.14], [1.18, 15.44, 13.61], [4.91, 11.09, 13.62], [1.37, 11.06, 13.66], [1.32, 17.85, 14.39], [3.43, 15.42, 14.39], [5.21, 13.33, 14.4], [7.32, 10.9, 14.4], [7.27, 17.69, 15.14], [3.73, 17.65, 15.17], [7.46, 13.31, 15.18], [1.13, 10.83, 15.65], [3.23, 13.46, 15.71], [2.3, 16.73, 16.25], [4.72, 14.72, 16.25], [6.34, 12.03, 16.26], [3.85, 10.97, 18.15], [5.85, 17.29, 18.16], [8.27, 15.29, 18.17], [6.96, 9.54, 18.7], [0.86, 12.17, 18.76], [2.73, 9.69, 19.23], [6.84, 14.36, 19.24], [3.3, 14.32, 19.28], [2.87, 12.1, 20.01], [4.98, 9.67, 20.01], [7.14, 16.6, 20.02], [1.06, 14.16, 20.03], [0.63, 11.94, 20.76], [5.27, 11.9, 20.79], [1.2, 16.58, 20.8], [3.07, 14.09, 21.28], [5.16, 16.73, 21.34], [3.85, 10.98, 21.87], [6.65, 17.99, 21.88], [8.27, 15.3, 21.89], [6.04, 14.71, 24.81], [7.11, 11.81, 24.26], [1.6, 10.17, 23.99], [8.64, 13.09, 24.69], [3.49, 16.17, 24.28], [4.52, 13.46, 25.29], [8.62, 17.6, 25.04], [4.76, 17.66, 24.8], [4.56, 15.84, 26.33], [6.86, 13.03, 26.24], [8.66, 11.15, 25.94], [2.68, 17.68, 25.84], [2.18, 15.65, 27.03], [6.88, 16.67, 27.25], [2.23, 10.12, 27.5], [4.0, 17.92, 28.01], [6.58, 10.8, 27.2], [5.28, 14.18, 27.99], [8.8, 12.94, 27.59], [0.27, 7.77, 29.62], [8.54, 16.17, 39.09], [7.89, 1.14, 38.88], [1.04, 0.14, 36.65], [7.22, 17.18, 36.77], [8.55, 16.18, 34.29], [7.91, 1.16, 34.29], [1.08, 0.08, 31.92], [7.21, 17.11, 31.94], [8.57, 16.09, 29.09], [7.59, 4.02, 29.96], [2.99, 14.17, 39.09], [3.12, 17.16, 38.88], [4.45, 16.17, 36.65], [1.68, 15.17, 36.77], [3.01, 14.18, 34.29], [3.14, 17.18, 34.29], [4.48, 16.15, 31.98], [1.72, 15.13, 31.72], [2.86, 14.0, 28.99], [3.09, 16.73, 29.84], [5.12, 0.14, 39.09], [5.25, 3.14, 38.88], [6.58, 2.15, 36.65], [3.81, 1.15, 36.77], [5.14, 0.15, 34.29], [5.27, 3.16, 34.29], [6.51, 2.08, 31.74], [3.71, 1.12, 32.0], [5.66, 0.97, 28.22], [4.36, 2.75, 29.83], [8.03, 4.15, 39.09], [8.15, 7.15, 38.88], [1.29, 6.16, 36.65], [6.71, 5.15, 36.77], [8.04, 4.16, 34.29], [8.17, 7.17, 34.29], [1.15, 6.05, 31.67], [6.57, 4.96, 32.24], [0.66, 5.57, 28.14], [6.15, 6.47, 30.04], [2.48, 2.15, 39.09], [2.6, 5.14, 38.88], [3.94, 4.15, 36.65], [1.16, 3.15, 36.77], [2.49, 2.16, 34.29], [2.62, 5.16, 34.29], [3.91, 4.19, 32.0], [1.2, 3.14, 32.04], [1.64, 1.93, 28.69], [3.35, 5.78, 29.95], [5.38, 6.15, 39.09], [5.51, 9.15, 38.88], [6.84, 8.16, 36.65], [4.07, 7.16, 36.77], [5.4, 6.16, 34.29], [5.52, 9.17, 34.29], [6.89, 8.28, 31.91], [4.09, 7.37, 32.03], [5.44, 4.74, 27.99], [5.62, 9.35, 29.72], [8.28, 10.16, 39.09], [8.41, 13.16, 38.88], [1.55, 12.17, 36.65], [6.97, 11.17, 36.77], [8.3, 10.17, 34.29], [8.43, 13.18, 34.29], [1.59, 12.2, 31.96], [7.07, 11.17, 31.74], [8.39, 10.45, 29.1], [8.41, 13.23, 29.92], [2.74, 8.16, 39.09], [2.86, 11.15, 38.88], [4.2, 10.16, 36.65], [1.42, 9.16, 36.77], [2.75, 8.17, 34.29], [2.88, 11.17, 34.29], [4.29, 10.27, 31.99], [1.51, 9.29, 31.96], [2.89, 8.41, 29.47], [3.03, 11.26, 29.79], [5.64, 12.16, 39.09], [5.76, 15.16, 38.88], [7.1, 14.17, 36.65], [4.32, 13.17, 36.77], [5.65, 12.18, 34.29], [5.78, 15.18, 34.29], [7.1, 14.19, 32.01], [4.3, 13.19, 31.81], [5.7, 12.14, 29.4], [6.0, 15.46, 29.87]], "largest_force_eV_per_A": 0.316}, "notes_on_the_results": {"warnings": ["The joined cell has rearranged, moving an atom of S in VS₄ by 3.1 Å and an atom of Pd in LuPd by 2.9 Å, and another search could end elsewhere.", "The crystals have begun to react or mix, and the values include that. These atoms have lost at least half of their shortest bonds to their own crystal, and are bonded to the other: 9 S of VS₄ (from S to Lu), 6 S of VS₄ (from S to Pd) and 1 Lu of LuPd (from Pd to S).", "Relaxation hadn't settled in the joined cell (0.32 eV/Å)."]}, "run_times": ["structure search with the learned potential PET-MAD and D3 (250 atoms): 652 s on 16 vCPUs (Intel Xeon).", "r²SCAN+rVV10 potentials and edges of a bulk crystal in our DFT code (20 atoms): 10 s on 16 vCPUs (AMD EPYC).", "HSE06 band edges of a bulk crystal in our DFT code (20 atoms): 15 s on 16 vCPUs (AMD EPYC).", "r²SCAN+rVV10 relaxation of a slab in our DFT code, 3 runs (250 atoms): 3,685 to 7,308 s each on 60 vCPUs (AMD EPYC, Intel Xeon).", "r²SCAN+rVV10 single point of a slab in our DFT code (250 atoms): 1,802 s on 60 vCPUs (AMD EPYC).", "r²SCAN+rVV10 relaxation of a slab in our DFT code (160 atoms): 140 s on 16 vCPUs (AMD EPYC).", "r²SCAN+rVV10 single point of a slab in our DFT code (160 atoms): 113 s on 16 vCPUs (AMD EPYC).", "r²SCAN+rVV10 relaxation of a slab in our DFT code (90 atoms): 413 s on 16 vCPUs (AMD EPYC).", "r²SCAN+rVV10 single point of a slab in our DFT code (90 atoms): 558 s on 16 vCPUs (Intel Xeon).", "a step, with no result as it stopped with an error, 6 runs: 2 to 7 s each on 16 vCPUs (AMD EPYC)."]}